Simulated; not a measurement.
{"formula": "Ta4CoP", "space_group": "I422", "property": "orbital make-up of the electronic states", "method": {"name": "r²SCAN, with Löwdin's projections of the states", "program": "our DFT code", "known_error": "In our tests on 61 crystals, our DFT code and VASP agreed within 0.05 eV on a centre and 1 point on a share nine times in ten, but another choice of orbitals often changes a share by 10 to 60% of itself, and typically moves a centre by 0.1 eV, or by 0.3 for an early metal's d and 0.7 for a metal's p."}, "notes": ["Our DFT code projects the states on free atoms' orbitals, made orthogonal by Löwdin's method, and our own script averages over energy, so counts and shares are approximate.", "A shell's centre is the mean energy of the middle 80% of its filled states, over all its element's atoms, and its marks are the means around their 10% and 90% points. Its count includes its share of the bonds, so a formally empty shell has one too.", "Energies are from the Fermi level, and states are counted down to −12 eV, or −17 for Ta 5d and P 3p. A shell may have gaps between its marks, so its centre is a mean and needn't be a level. Weight in a distant band can pull a mark far out, and the centre too.", "Densities of states are of both spins, and are converged to about 5%, except beside narrow peaks and in dips. Those at the Fermi level are averaged over about 0.1 eV, so beside a steep edge they take in its tail.", "The rest of the states lies in shells that aren't named, such as most elements' outer s, or in no orbital, as between the atoms. Most metals' empty p shells aren't projected on, so their neighbours' counts and shares take in part of that weight.", "These states are calculated without spin–orbit coupling, which would split Ta 5d."], "structure": {"cell": {"a": 6.112, "c": 4.93}, "sites": [["Ta", "8j", 0.161, 0.661, 0.25], ["Co", "2a", 0, 0, 0], ["P", "2b", 0, 0, 0.5]], "relaxed_in": "r²SCAN", "starting_structure": "a guess, made by putting other elements into another crystal's structure, and relaxing or resizing it with learned potentials"}, "values": {"filled_shells": {"Ta 5d": {"electrons_per_atom": 4.1, "centre_eV": -2.45, "lower_mark_eV": -5.5, "upper_mark_eV": -0.6}, "Co 3d": {"electrons_per_atom": 7.8, "centre_eV": -2.22, "lower_mark_eV": -3.8, "upper_mark_eV": -0.7}, "P 3p": {"electrons_per_atom": 3.6, "centre_eV": -5.56, "lower_mark_eV": -7.3, "upper_mark_eV": -2.8}}, "states_at_the_fermi_level_per_eV_per_atom": 0.32, "mean_states_per_eV_per_atom_in_ranges_from_the_fermi_level": {"−1.5 to 0 eV": 0.94, "−0.3 to 0 eV": 0.57, "0 to 0.3 eV": 0.45, "0 to 1.5 eV": 0.59}, "shares_at_the_fermi_level_percent": {"Ta 5d": 65, "Co 3d": 22, "P 3p": 1, "the rest": 12}, "states_at_the_fermi_level_per_eV_per_atom_of_its_element": {"Ta 5d": 0.31, "Co 3d": 0.41, "P 3p": 0.021}}, "ground_state": {"method": "r²SCAN", "program": "our DFT code", "energy_above_hull_meV_per_atom": 0, "magnetic_order": "none"}, "notes_on_the_results": {"notes": ["Within 1.5 eV of the Fermi level the density of states, per eV and atom and averaged over about 0.1 eV, is highest (1.33) at −1.35 eV. Within 1.5 eV of the Fermi level it is lowest (0.32) at +1.20 eV."]}, "run_times": {"this_property": ["Our DFT code, r²SCAN single point with density of states (6 atoms, 9×9×9 k-mesh, 17×17×17 k-mesh for the density of states): 19 s on 16 vCPUs (AMD EPYC)."]}}